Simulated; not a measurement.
{"formula": "RaSr5O6", "space_group": "C2/m", "property": "orbital make-up of the electronic states", "method": {"name": "r²SCAN, with Löwdin's projections of the states", "program": "our DFT code", "known_error": "In our tests on 61 crystals, our DFT code and VASP agreed within 0.05 eV on a centre and 1 point on a share nine times in ten, but another choice of orbitals often changes a share by 10 to 60% of itself, and typically moves a centre by 0.1 eV, or by 0.3 for an early metal's d and 0.7 for a metal's p."}, "notes": ["Our DFT code projects the states on free atoms' orbitals, made orthogonal by Löwdin's method, and our own script averages over energy, so counts and shares are approximate.", "A shell's centre is the mean energy of the middle 80% of its filled states, over all its element's atoms, and its marks are the means around their 10% and 90% points. Its count includes its share of the bonds, so a formally empty shell has one too.", "What a shell has below the lowest energy that is counted, as in the 2s bands of N, O and F, is left out, so its count can be short.", "Energies are from the valence-band top, and states are counted down to −12 eV. A shell may have gaps between its marks, so its centre is a mean and needn't be a level. Weight in a distant band can pull a mark far out, and the centre too.", "The shares of the highest filled and the lowest empty state are means over any states that are degenerate with them. Those within 0.3 eV can differ, since a flatter band nearby can outweigh that state.", "The rest of the states lies in shells that aren't named, such as most elements' outer s, or in no orbital, as between the atoms. Most metals' empty p shells aren't projected on, so their neighbours' counts and shares take in part of that weight.", "The empty d shells of Ra and Sr are projected on for the shares, and not for the counts.", "The d shells of Ra and Sr are wide enough to take in part of the neighbours' states, so their weight in the filled states can be too high.", "The values leave out spin–orbit coupling.", "The remaining notes are on the crystal's structure and ground state.", "Nearly all the compounds of Ra from which the hull is built are copies of like elements' compounds, so a missing competing phase is likelier than usual.", "The gap in r²SCAN is typically 20 to 30% too narrow, by our tests."], "structure": {"cell": {"a": 6.45, "b": 11.176, "c": 6.434, "beta": 109.52}, "sites": [["Ra", "2a", 0, 0, 0], ["Sr", "2d", 0, 0.5, 0.5], ["Sr", "4g", 0, 0.3336, 0], ["Sr", "4h", 0, 0.1691, 0.5], ["O", "4i", 0.2642, 0, 0.741], ["O", "8j", 0.2391, 0.3246, 0.7442]], "relaxed_in": "r²SCAN", "starting_structure": "a guess, made by putting other elements into another crystal's structure, with its cell estimated from like compounds, by learned potentials and a fit to DFT's volumes"}, "values": {"filled_shells": {"O 2p": {"electrons_per_atom": 5.4, "centre_eV": -0.95, "lower_mark_eV": -1.7, "upper_mark_eV": -0.3}}, "shares_within_0.3_eV_of_the_valence_band_top_percent": {"O 2p": 87, "Sr 4d": 5, "the rest": 8}, "shares_within_0.3_eV_of_the_conduction_band_bottom_percent": {"Sr 4d": 74, "Ra 6d": 24, "O 2p": 2, "the rest": 1}, "shares_of_the_highest_filled_state_percent": {"O 2p": 90, "Sr 4d": 2, "the rest": 8}, "shares_of_the_lowest_empty_state_percent": {"Sr 4d": 75, "Ra 6d": 24, "the rest": 1}}, "ground_state": {"method": "r²SCAN", "program": "our DFT code", "energy_above_hull_meV_per_atom": 33, "magnetic_order": "none"}, "run_times": {"this_property": ["Our DFT code, r²SCAN single point with density of states, 2 runs (12 atoms, 100 k-points, 1,089-point k-mesh for the density of states): 18 to 48 s each on 16 vCPUs.", "Of these, the runs added for the analysis of the shells (methods run: r²SCAN) used 4.8 vCPU-minutes.", "Of these, the runs added for the analysis of the band edges (methods run: r²SCAN) used 13 vCPU-minutes.", "A calculation may also rest on runs that weren't added for it."]}}